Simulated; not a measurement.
{"property": "local vibrational modes of a defect", "host": "monoclinic HfO₂", "formula": "HfO2", "defect": "C on a site of O paired with S on a site of O", "symbol": "C_O–S_O", "charge": "-2", "space_group_of_the_host": "P2_1/c", "series": ["Local modes of C on a site of O paired with another defect, in monoclinic HfO₂", "Local modes of C_O–S_O in monoclinic HfO₂, by charge", "Local modes of C_O–S_O(-2) across hosts"], "method": "Every value is calculated by DFT, and not measured, in the plane-wave PAW program VASP 6.6.1, and is in the meta-GGA r²SCAN unless it's under another method's name. The cell has 96 sites, on the lattice of r²SCAN in our DFT code, with one mean-value k-point, a cutoff of 500 eV and the PAW files C_GW_new, Hf_sv_GW, O_GW_new and S_GW. Its charge has a uniform background, and its forces no correction for that. Each run began with a rough one in PBEsol, from neutral atoms, whose mismatch in charge can set off a BRMIX warning there. The form and spin that it starts from were the lowest at this charge in HSE06, in a search of many sites, shapes and spins in our DFT code, on an earlier build, in which this charge is stable for some Fermi levels. That leaves out states whose carrier spreads into the host's bands. Such a search misses a lower form in about 4% of cases. r²SCAN relaxed that start, and moved the light atom (C#1) by ±0.02 Å along three axes. The other force constants began as the perfect supercell's in r²SCAN, with guessed springs for new bonds. Those that a local mode needs were then calculated, by further moves along it, until at least 95% of it lay along calculated moves. That analysis is by our own code. To compare methods, the screened hybrid HSE06 and the GGAs PBEsol and RPBE were each set to relax the defect in that cell, and to move it there along the highest of those modes, up to three (only the highest of a degenerate set), allowing for a small change in their shape. All keep that one lattice. Each method's own would change its values. There is no dispersion term, spin–orbit coupling, temperature or zero-point expansion of the lattice.", "lab_check": "For modes of heavier atoms, r²SCAN passed a check against 45 measured lines in semiconductors, with none in an oxide. It found no mode for one. Its harmonic values of the rest were 2.0% off on average and 9% at worst, and its changes between defects in one host were 8% off, with the right sign in 269 of the 270 that were over 3%. HSE06 was about 2% off, and PBEsol and RPBE 3 to 4% too low. Over both H and heavier atoms, 45 isotope shifts were 4.6% off. Most of the measured lines were read in abstracts, reviews and tables, and no mode in a gap of the host's bands was among them.", "known_error": "In 95 defects in oxides, nitrides and other crystals with wide gaps, a cell of about twice this size changed local modes by 0.5% on average and 2.6% at most, but for one that relaxed otherwise. A 2×2×2 k-mesh changed those of about 120 defects by 0.2% on average and 3% at most. Harder PAW files at 950 eV changed 115 defects' modes by 0.5% on average and 7% at most. Moving every atom changed three defects' by at most 0.2%. A mode near a band's edge can count as local in one cell and not in another, and one can be missed if it's weakly localised, above all in a gap, or if it lies mostly on a displaced neighbour. Under 1,000 cm⁻¹ HSE06's values, which come from its forces, are now and then rough. ", "definitions": "A local mode here lies outside the perfect crystal's phonon bands (over 1% above their top, or in a gap and 2.5% clear of them), and has at least 30% of its kinetic energy on the light atoms and their neighbours. The defect's other atoms may have modes of their own, which are given apart, and only where they were calculated and lie over 2% above the bands. The point group is that of the atoms within about 3 Å of the defect, to 0.05 Å. Modes that it makes degenerate are given as one, at their mean, since the cell's shape and its k-points can split them, and can lower the point group too. Wavenumbers are harmonic unless they're called anharmonic, and are for each element's commonest isotope. Whether a mode shows in infrared absorption or Raman scattering isn't calculated. A light atom's force constants and own wavenumbers are with every other atom held, along its three principal axes, and aren't lines of a spectrum. Its quartiles are those of the wavenumbers among which its kinetic energy along that axis is shared once all atoms move. Inside the host's bands these are rough, since they rest mostly on the perfect crystal's force constants, and are no sharp lines. A small v is a vacancy.", "notes": ["In its shape's description a list of an atom's neighbours stops at twelve, so more can lie within its range of lengths."], "structure_in_r²SCAN": {"shape": "One C lies on a 4-fold site of O, with 4 Hf at 2.09 to 2.16 Å and 2 O at 2.61 to 2.68 Å. One S lies 0.73 Å from a 3-fold site of O, with 4 Hf at 2.37 to 3.04 Å and 8 O at 2.68 to 3.02 Å. Those two atoms are 3.49 Å apart.", "point_group": "C1", "atoms_Å": {"C#1": "0.000 0.000 0.000", "Hf#2": "0.806 -1.564 -1.131", "Hf#3": "0.607 1.435 1.415", "Hf#4": "-1.540 -1.062 1.003", "Hf#5": "-1.097 1.021 -1.559", "O#6": "-2.417 -0.439 -0.894", "S#7": "3.061 -0.854 -1.439"}, "largest_force_left_eV/Å": 0.008}, "electrons_in_r²SCAN": {"net_spin_μB": 0, "least_gap_within_one_spin_at_the_k_point_eV": 3.12, "energies_of_other_net_spins_above_it_unrelaxed_eV": {"2 μB": 3.19}}, "top_of_the_host's_phonon_bands_in_r²SCAN": "820 cm⁻¹, from the force constants of a perfect cell of 144 sites. Those lack the long-range field of the longest longitudinal optical waves, which may lie higher, or in a gap. Without that field a gap among the optical bands can also close, and a mode in it then isn't listed.", "local_modes": [{"r²SCAN_wavenumber_cm⁻¹": 869, "degeneracy": 1, "lies": "6% above the host's phonon bands, but so near them that the longest longitudinal optical waves, which the cell lacks, may reach it", "shares_of_its_kinetic_energy": {"C#1": 0.81}, "moves_for_a_longest_of_1": {"C#1": "-0.01 -0.71 -0.70", "O#6": "0.10 0.04 -0.01"}, "changes_of_bonds_with_those_moves": {"C#1–Hf#2": -0.93, "C#1–Hf#3": 0.98, "C#1–Hf#5": -0.18, "C#1–O#6": -0.47}, "isotopes_in_r²SCAN": [{"change": "¹³C in place of ¹²C at C#1", "wavenumber_cm⁻¹": 842, "shift_cm⁻¹": -27.0}], "by_method_cm⁻¹": {"r²SCAN": 869, "HSE06": 867, "PBEsol": 846, "RPBE": 870}, "methods'_range_as_%_of_their_mean": 2.7}], "light_atoms_in_r²SCAN": [{"atom": "C#1", "neighbours_Å": {"Hf#2": 2.092, "Hf#3": 2.105, "Hf#4": 2.123, "Hf#5": 2.163, "O#6": 2.614}, "principal_axes": [{"axis": "-0.01 0.72 0.69", "force_constant_eV/Å²": 29.9, "own_wavenumber_cm⁻¹": 822, "quartiles_cm⁻¹": [870, 870, 870]}, {"axis": "0.31 0.66 -0.69", "force_constant_eV/Å²": 20.2, "own_wavenumber_cm⁻¹": 677, "quartiles_cm⁻¹": [620, 720, 760]}, {"axis": "0.95 -0.21 0.23", "force_constant_eV/Å²": 17.8, "own_wavenumber_cm⁻¹": 635, "quartiles_cm⁻¹": [550, 620, 720]}]}], "bonds_by_method_Å": {"mean from C#1 to Hf#2, Hf#3, Hf#4 and Hf#5": {"r²SCAN": 2.121, "HSE06": 2.118, "PBEsol": 2.122, "RPBE": 2.119}}, "host_crystal": {"primitive_cell_Å": ["5.1136 0.0000 -0.0068", "0.0000 5.1816 0.0000", "-0.8647 0.0000 5.2237"], "supercell_matrices": {"96 sites": [[0, 0, -2], [2, 0, 1], [-1, -2, 0]]}}, "run_times": ["r²SCAN relaxation, force constants and local modes, in VASP, in the small cell (96 atoms): 2,161 s on 16 vCPUs (AMD EPYC).", "HSE06 relaxation and displacements, in VASP, in the small cell (96 atoms): 3,375 s on 32 vCPUs (AMD EPYC).", "PBEsol relaxation and displacements, in VASP, in the small cell (96 atoms): 490 s on 16 vCPUs (Intel Xeon).", "RPBE relaxation and displacements, in VASP, in the small cell (96 atoms): 1,119 s on 16 vCPUs (AMD EPYC).", "r²SCAN single point at another spin, in VASP, in the small cell (96 atoms): 139 s on 32 vCPUs (Intel Xeon)."]}